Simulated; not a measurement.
{"formula": "Sc3IrGa5", "space_group": "Amm2", "property": "Bader charges", "method": {"name": "r²SCAN, with Bader's analysis of the density", "program": "our DFT code", "known_error": "In our tests on over 100 crystals, our DFT code's and VASP's mean charges of an element differed by 0.01 e in the median, and by about 0.3 e at most, in perchlorates, where our DFT code's match a calculation with all the electrons."}, "notes": ["Sites are numbered by element in the order of the structure's list, and are given only where an element's atoms differ by 0.05 e or more.", "A Bader charge is not an oxidation state: in a salt it's usually smaller, and in an alloy it also counts how the atoms share the space.", "Our own script averages the atoms' charges, and gives any maximum of the density on a bond between two like atoms of a non-metal or metalloid to those atoms.", "Electrons between the atoms, as in an electride, count as an atom's unless the density has a maximum there.", "The values leave out spin–orbit coupling."], "structure": {"cell": {"a": 4.128, "b": 11.831, "c": 6.419}, "sites": [["Sc", "2a", 0, 0, 0], ["Sc", "4d", 0, 0.2125, 0.3284], ["Ir", "2b", 0.5, 0, 0.3056], ["Ga", "2a", 0, 0, 0.5317], ["Ga", "4e", 0.5, 0.1321, 0.6423], ["Ga", "4e", 0.5, 0.1592, 0.0411]], "relaxed_in": "r²SCAN", "starting_structure": "a guess, made by putting other elements into another crystal's structure, and relaxing or resizing it with learned potentials"}, "values": {"mean_charges_e": {"Sc": 1.5, "Ir": -1.65, "Ga": -0.57}, "charges_of_unlike_sites_e": {"Sc1": 1.55, "Sc2": 1.48, "Ga1": -0.18, "Ga2": -0.37, "Ga3": -0.96}, "mean_basin_volumes_Å3": {"Sc": 11.8, "Ir": 23.9, "Ga": 19.5}}, "ground_state": {"method": "r²SCAN", "program": "our DFT code", "energy_above_hull_meV_per_atom": 71, "magnetic_order": "none"}, "notes_on_the_results": {"notes": ["The remaining notes are on the crystal's structure and ground state.", "The crystal lies 71 meV per atom above another structure of this formula, one built by analogy with a form of Lu₃CoGa₅, in space group P-62m."]}, "run_times": {"this_property": ["Our DFT code, r²SCAN single point with Bader charges (9 atoms, 576 k-points): 77 s on 4 vCPUs (Intel Xeon)."]}}